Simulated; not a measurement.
{"material": "amorphous Sr₄₁Si₃₈Al₂₁ oxide", "family": "silicate, aluminate and oxynitride glasses", "design": {"Al": 21, "Mg": 0, "Sr": 41, "La": 0, "Y": 0, "Sc": 0, "Ta": 0, "Ti": 0, "nitrogen": 0}, "nominal_atomic_percent": {"Sr": 16.5, "Si": 15.29, "Al": 8.45, "O": 59.76}, "method": "One small cell of this glass, which a learned potential quenched from the melt. r²SCAN in the DFT code relaxed the atoms without spin, in a cell whose volume the potential had set, and HSE06 was run on the result. A gap lies between a cell's highest filled and lowest empty levels at Γ, so tail and defect states count. The formation energy is from the elements' crystals and O₂ and N₂ molecules, with no correction. The quench is many orders of magnitude faster than any real melt's, and the glass has no hydrogen or pores, so a deposited film may be denser or lighter. This composition may crystallise or unmix when it is really melted.", "check_against_measurements": "None of these values has been checked against measurements.", "atoms_in_the_cell": {"Al": 6, "O": 46, "Si": 12, "Sr": 13}, "shows_crystalline_order": false, "formation_energy_ev_per_atom": -3.156, "r2scan_gap_ev": 4.1, "hse06_gap_ev": 5.189, "relaxation": {"converged": true, "steps": 5, "energy_change_ev": -0.077, "largest_force_left_ev_per_angstrom": 0.055}, "structure_from_the_learned_potential": {"cubic_cell_side_angstrom": 10.498, "positions_angstrom": {"Al": [[6.234, 9.895, 6.707], [0.492, 2.81, 8.815], [2.257, 5.101, 7.734], [7.791, 9.249, 0.425], [9.624, 3.023, 6.149], [7.71, 7.616, 5.781]], "O": [[0.814, 10.071, 1.225], [6.246, 10.046, 0.186], [7.01, 1.839, 2.161], [1.12, 6.177, 1.069], [2.762, 7.907, 4.278], [6.795, 1.069, 7.044], [3.94, 10.347, 9.284], [5.175, 7.989, 9.345], [7.971, 7.892, 9.838], [9.596, 4.762, 5.982], [7.556, 4.061, 0.41], [3.935, 9.074, 1.065], [3.259, 5.271, 9.148], [0.771, 1.325, 9.775], [4.28, 1.848, 2.617], [0.322, 4.179, 9.969], [7.088, 6.256, 1.619], [6.685, 5.967, 9.308], [7.715, 6.785, 4.164], [7.892, 8.699, 2.165], [5.509, 3.255, 6.393], [7.292, 9.289, 5.4], [1.591, 0.276, 6.664], [5.492, 7.73, 3.187], [5.972, 3.866, 3.494], [1.83, 3.394, 7.755], [0.4, 2.245, 5.168], [7.05, 9.132, 8.038], [4.997, 5.03, 0.588], [0.35, 9.204, 9.189], [0.757, 6.091, 7.631], [2.009, 0.505, 3.974], [0.32, 3.824, 2.173], [3.079, 5.327, 3.937], [9.636, 2.394, 7.775], [3.045, 6.093, 6.413], [8.96, 0.033, 0.015], [10.166, 10.198, 4.928], [6.631, 6.944, 7.031], [4.367, 2.784, 9.736], [0.79, 6.468, 4.987], [8.091, 2.607, 5.328], [5.988, 1.404, 4.517], [9.331, 7.435, 6.48], [2.619, 3.958, 0.88], [4.549, 9.912, 6.381]], "Si": [[7.007, 7.423, 2.798], [5.75, 2.331, 3.078], [0.97, 0.674, 5.218], [6.589, 2.203, 5.872], [1.019, 4.554, 0.918], [6.695, 7.566, 8.666], [6.617, 5.337, 0.289], [3.83, 4.206, 10.231], [0.118, 10.383, 10.311], [10.315, 6.155, 6.279], [4.823, 9.347, 10.231], [2.444, 6.451, 4.901]], "Sr": [[2.222, 3.083, 3.525], [3.624, 6.759, 1.853], [8.366, 4.142, 2.759], [9.38, 10.128, 7.388], [2.891, 0.976, 0.754], [4.278, 9.843, 3.938], [6.939, 1.901, 10.09], [3.738, 1.691, 7.532], [2.807, 8.841, 7.641], [8.161, 0.289, 3.685], [0.721, 8.759, 3.197], [10.149, 6.83, 9.697], [5.38, 5.394, 5.296]]}}, "structure_relaxed_by_dft": {"cubic_cell_side_angstrom": 10.498, "positions_angstrom": {"Al": [[6.225, 9.893, 6.709], [0.5, 2.802, 8.81], [2.253, 5.101, 7.754], [7.777, 9.258, 0.399], [9.622, 3.022, 6.159], [7.727, 7.622, 5.761]], "O": [[0.775, 10.075, 1.257], [6.218, 10.043, 0.21], [7.043, 1.858, 2.181], [1.088, 6.175, 1.074], [2.778, 7.891, 4.292], [6.783, 1.062, 7.039], [3.944, 10.372, 9.283], [5.162, 8.007, 9.332], [7.963, 7.89, 9.836], [9.606, 4.763, 6.0], [7.534, 4.063, 0.4], [3.887, 9.066, 1.035], [3.255, 5.271, 9.163], [0.772, 1.317, 9.781], [4.307, 1.842, 2.581], [0.338, 4.181, 9.958], [7.094, 6.258, 1.598], [6.662, 5.969, 9.296], [7.726, 6.794, 4.141], [7.906, 8.696, 2.138], [5.498, 3.231, 6.379], [7.277, 9.284, 5.39], [1.561, 0.302, 6.704], [5.505, 7.741, 3.151], [5.967, 3.866, 3.502], [1.833, 3.395, 7.747], [0.415, 2.26, 5.181], [7.046, 9.139, 8.04], [4.994, 5.041, 0.599], [0.361, 9.209, 9.207], [0.763, 6.106, 7.637], [2.05, 0.52, 4.031], [0.317, 3.804, 2.151], [3.098, 5.306, 3.94], [9.64, 2.379, 7.779], [3.057, 6.066, 6.415], [8.948, 0.041, 10.485], [10.183, 10.213, 4.927], [6.646, 6.951, 7.01], [4.372, 2.782, 9.761], [0.816, 6.443, 4.989], [8.093, 2.594, 5.333], [5.99, 1.384, 4.51], [9.348, 7.437, 6.453], [2.613, 3.96, 0.88], [4.538, 9.904, 6.377]], "Si": [[7.016, 7.424, 2.774], [5.763, 2.331, 3.077], [0.978, 0.689, 5.245], [6.588, 2.185, 5.867], [1.012, 4.557, 0.91], [6.69, 7.571, 8.655], [6.606, 5.346, 0.277], [3.835, 4.213, 10.243], [0.111, 10.382, 10.324], [10.332, 6.157, 6.28], [4.803, 9.352, 10.226], [2.467, 6.427, 4.902]], "Sr": [[2.217, 3.077, 3.507], [3.618, 6.759, 1.851], [8.348, 4.129, 2.73], [9.364, 10.165, 7.421], [2.893, 0.986, 0.744], [4.307, 9.852, 3.936], [6.918, 1.909, 10.115], [3.74, 1.688, 7.544], [2.782, 8.857, 7.642], [8.178, 0.281, 3.677], [0.734, 8.763, 3.24], [10.121, 6.809, 9.694], [5.407, 5.368, 5.321]]}}, "run_times": ["a learned potential's quench at 7 K/ps in LAMMPS, 4 melts to a run, 4 runs (400 atoms): 2,440 to 3,563 s each on 4 vCPUs (AMD EPYC, Intel Xeon).", "a learned potential's quench of 6 small cells in LAMMPS (77 atoms): 204 s on 4 vCPUs (AMD EPYC).", "r²SCAN relaxation, 6 runs (77 to 82 atoms): 26 to 107 s each on 16 vCPUs (AMD EPYC, Intel Xeon).", "r²SCAN single point, 6 runs (77 to 82 atoms): 6 to 23 s each on 16 vCPUs (AMD EPYC, Intel Xeon).", "HSE06 single point, 6 runs (77 to 82 atoms): 11 to 57 s each on 16 vCPUs (AMD EPYC, Intel Xeon)."]}